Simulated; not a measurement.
{"formula": "Ca10(AsO4)6(CO3)", "space_group": "P1", "property": "effective masses", "method": {"name": "r²SCAN without spin–orbit coupling or phonons, as the bare bands' conductivity masses, averaged over each edge's carriers at 300 K", "program": "The DFT code and BoltzTraP2 26.3.1", "known_error": "We have no test on bands as narrow as its holes', whose masses depend strongly on the functional, and whose real carriers often hop as small polarons, while in our tests the electrons' masses of 12 semiconductors were 8% off HSE06's."}, "notes": ["A carrier's mass is the harmonic mean over directions.", "The distance to the next band is the least at one k-point, among the states within 0.1 eV of the edge.", "A density-of-states mass gives the effective density of states at 300 K, and can lie under the conductivity mass where a band isn't parabolic.", "Values are capped at 50 mₑ. A heavier mass is only rough, and the interpolation's noise can make it far too light.", "Coordinates of k are in the reciprocal axes of the conventional cell.", "The remaining notes are on the crystal's structure and ground state.", "The gap in r²SCAN is typically 20 to 30% too narrow, by our tests."], "structure": {"cell": {"a": 6.97, "b": 9.68, "c": 9.926, "alpha": 60.51, "beta": 88.68, "gamma": 88.43}, "sites": [["Ca", "1a", 0, 0, 0], ["Ca", "1a", -0.0003, 0.4894, 0.2498], ["Ca", "1a", 0.0011, 0.7183, 0.532], ["Ca", "1a", 0.2585, 0.3947, 0.9103], ["Ca", "1a", 0.2643, 0.0727, 0.6054], ["Ca", "1a", 0.5141, 0.9684, 0.2826], ["Ca", "1a", 0.5137, 0.4652, 0.5316], ["Ca", "1a", 0.5168, 0.7456, -0.0017], ["Ca", "1a", 0.7516, 0.0711, 0.5717], ["Ca", "1a", 0.7679, 0.4016, 0.9448], ["C", "1a", 0.2619, 0.735, 0.2555], ["As", "1a", 0.0008, 0.3273, 0.6361], ["As", "1a", 0.013, 0.0964, 0.2895], ["As", "1a", 0.0181, 0.7498, 0.8653], ["As", "1a", 0.4993, 0.3643, 0.2288], ["As", "1a", 0.5108, 0.129, 0.8862], ["As", "1a", 0.5073, 0.7086, 0.6595], ["O", "1a", 0.0331, 0.203, 0.3826], ["O", "1a", 0.0279, 0.55, 0.9459], ["O", "1a", 0.1038, 0.6741, 0.3283], ["O", "1a", 0.1914, 0.9601, 0.3456], ["O", "1a", 0.2224, 0.3405, 0.5601], ["O", "1a", 0.2347, 0.8304, 0.8416], ["O", "1a", 0.2602, 0.8284, 0.1101], ["O", "1a", 0.281, 0.1441, 0.9319], ["O", "1a", 0.303, 0.6203, 0.6541], ["O", "1a", 0.3226, 0.5023, 0.1729], ["O", "1a", 0.4245, 0.7048, 0.3247], ["O", "1a", 0.4912, 0.9085, 0.568], ["O", "1a", 0.4823, 0.2591, 0.1334], ["O", "1a", 0.5083, 0.246, 0.422], ["O", "1a", 0.5294, 0.049, 0.7682], ["O", "1a", 0.561, 0.6209, 0.8501], ["O", "1a", 0.5793, 0.3214, 0.7991], ["O", "1a", 0.6505, 0.0174, 0.042], ["O", "1a", 0.6756, 0.6589, 0.5651], ["O", "1a", 0.7033, 0.4688, 0.1602], ["O", "1a", 0.8121, 0.9896, 0.3634], ["O", "1a", 0.8361, 0.4062, 0.4932], ["O", "1a", 0.8745, 0.7841, 0.9865], ["O", "1a", 0.93, 0.8371, 0.6832], ["O", "1a", 0.9607, 0.128, 0.7325], ["O", "1a", 0.998, 0.2071, 0.0952], ["O", "1a", 0.9901, 0.4143, 0.7476]], "relaxed_in": "r²SCAN", "starting_structure": "a guess, made by putting other elements into another crystal's structure, and relaxing or resizing it with learned potentials"}, "values": {"electron_mass_mₑ": 0.52, "electron_masses_by_direction_mₑ": {"at 9° from the normal to the ab plane": 0.48, "at 11° from b": 0.52, "at 6° from a": 0.56}, "electron_density_of_states_mass_mₑ": 0.51, "effective_density_of_conduction_states_at_300_K_per_cm3": 9.1e+18, "conduction_bottom_at": "Γ", "distance_to_the_next_conduction_band_eV": 1.37, "hole_mass_mₑ": "over 50", "hole_masses_by_direction_mₑ": {"along a": 37, "at 4° from the normal to the ab plane": "over 50", "at 4° from b": "over 50"}, "hole_density_of_states_mass_mₑ": 18, "effective_density_of_valence_states_at_300_K_per_cm3": 1.9e+21, "valence_top_at": "zone-boundary point k = (0, 0.5, 0.5)", "distance_to_the_next_valence_band_eV": 0.39}, "ground_state": {"method": "r²SCAN", "program": "dft", "energy_above_hull_meV_per_atom": 0, "magnetic_order": "none"}, "notes_on_the_results": {"notes": ["The valence band comes within 0.02 eV of its top at Γ too.", "Holes, whose edge lies at the zone-boundary point k = (0, 0.5, 0.5): 37.2 mₑ along a, 550 at 4° from the normal to the ab plane and 1100 at 4° from b, with a harmonic mean of 100. Their band comes within 0.02 eV of that edge at Γ, where the gap counts as direct. Their density-of-states mass, with all bands and valleys, is 18.1 mₑ. At the edge's own wavevector, the next band lies 0.48 eV lower. Among the states within 0.1 eV of the edge, that vertical distance falls to about 0.39 eV."]}, "run_times": {"this_property": ["r²SCAN single point with band energies, 6 runs (44 atoms, 24 k-points): from 18 s (bands at 1 k-point) to 4.4 min (bands at 320 k-points) on 16 vCPUs (AMD EPYC), summing to 14 min.", "BoltzTraP2, band interpolation and Boltzmann transport (44 atoms, 3 bands, 394 irreducible k-points): 3 s on 4 vCPUs (AMD EPYC).", "Together these used 3.7 vCPU-hours."]}}